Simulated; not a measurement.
{"material": "P6/mmm TaB₂(10-11) on Pm-3m CsAu(110)", "family": "metals on semiconductors and insulators", "design": {"substrate": "CsAu", "film": "TaB2", "fit": 1}, "method": "One abrupt interface between two stoichiometric slabs in vacuum, at 0 K, with the film strained to the substrate. Indices are on the axes of each space group's standard setting. Each crystal was relaxed beforehand in r²SCAN+rVV10 in VASP. The learned potential PET-MAD ranked its faces and endings, and with D3 chose the arrangement, and but for magnetic metals and some other magnets set the film's thinning and inner displacements and each slab's far face, which DFT holds as they are. r²SCAN+rVV10 in our DFT code (PAW, 480 eV, dipole correction) relaxed up to 6 Å on each side of the interface, and the same atoms of each slab alone, for up to three pairs of endings. The values are those of the pair with the highest work of separation less the cost of its two cuts, which is the potential's less what the bare slabs gain in DFT. Band edges are those of the unstrained bulk crystals in HSE06, plus any spin–orbit shift from r²SCAN in VASP, lined up by the atoms' potentials in each slab's middle, and followed to the interface along any field there.", "check_against_measurements": {"summary": "The barriers were compared with published measurements on 249 pairs, whatever face was measured and with a pair's two barriers related by its measured gap, and were 0.45 eV off for electrons and 0.53 for holes (root mean square), with the largest misses on wide gaps. Their differences between two substrates under one metal beat predicting none, though for electrons only narrowly without the gaps of over 5 eV, but those between two metals on one substrate didn't: they were 0.44 eV off against 0.38, though 70% of those measured at 0.2 eV or more had the right sign. The works were compared with those of 62 pairs, mostly from liquid drops on ceramics or glass and then raised by 28% (the median by which the solid metals' calculated surface energies exceed their liquids' measured surface tensions), and were 0.76 J/m² too high on average, most of all on nitrides, SiC and diamond, and their differences were worse than predicting none (1.04 against 0.54 J/m²). The dipole is unchecked. Where two metals' barriers were calculated to differ by 0.65 eV or more, the measured difference was typically a third of that, so a ranking of metals is the calculation's, and may not hold in real contacts. The 25 electron barriers that were calculated at 0.6 eV or less, with 1.5 eV or more for holes, were 0.5 eV too low on average. About a fifth of the library was added after this comparison: most of its magnets, ordered alloys and semimetals, every crystal of over 24 atoms, and those with Pr, Nd or a noble gas. Eleven electron barriers with those metals, seven of them Cr's, were then 0.77 eV off, or 0.43 without Cr on BN, which was 2.2 eV too low. Three more were stopped unfinished.", "properties": {"electron barrier": {"bar": "missed, with an error in a change of substrate of 0.63 eV, against a bar of 0.40 and 1.31 for predicting no change", "least_change_taken_as_resolved": "0.65 eV"}, "hole barrier": {"bar": "missed, with an error in a change of substrate of 0.80 eV, against a bar of 0.40 and 1.71 for predicting no change", "least_change_taken_as_resolved": "0.8 eV"}}, "failed": {"a barrier's change between two metals on one substrate": "an error of 0.44 eV, against a bar of 0.40 and 0.38 for predicting no change", "work of separation": "an error in a change of 1.04 J/m², against a bar of 0.45 and 0.54 for predicting no change"}}, "known_limit": "Against measurements of liquid metals on crystals with a gap, this method's works of separation did worse than predicting no change. They are those of ideal, clean faces, and can be many times the measured ones, above all on diamond, SiC and nitrides.", "warnings": ["Nothing tests how far the two crystals would react in time, or whether this interface could be grown. Other faces, endings or oxygen contents can give very different values."], "substrate": {"formula": "CsAu", "space_group": "Pm-3m", "lattice_lengths_A": [4.21, 4.21, 4.21], "face": "(110)", "cells_in_the_ending": 1, "outer_planes_before_relaxing": "CsAu, CsAu at 3.0 Å", "on_the_relaxed_bare_face": "each element's outermost atom lies at a depth of 0.0 Å for Cs and 0.2 Å for Au", "hse06_gap_eV": 1.07, "r2scan_rvv10_gap_without_spin_orbit_coupling_eV": 1.21, "spin_orbit_coupling_included": true, "bare_ionisation_energy_eV": 3.42, "bare_electron_affinity_eV": 2.35}, "film": {"formula": "TaB2", "space_group": "P6/mmm", "lattice_lengths_A": [3.082, 3.082, 3.31], "face": "(10-11)", "cells_in_the_ending": 1, "outer_planes_before_relaxing": "B, Ta at 0.3 Å, B at 0.7 Å, B at 2.1 Å", "on_the_relaxed_bare_face": "each element's outermost atom lies at a depth of 0.0 Å for B and 0.4 Å for Ta", "note": "The lattice lengths are the unstrained crystal's, and the bare levels the strained film's.", "bare_work_function_eV": 4.47}, "fit": "4 cells of TaB₂(10-11) on 2 of CsAu(110), with [1-210] along [1-10], in 50.1 Å² and 104 atoms; the film is strained by −1.0% and −3.4% in the plane and +1.1% along its normal", "values": {"electron_barrier_eV": 0.13, "hole_barrier_eV": 0.94, "work_of_separation_J_per_m2": 0.97, "shortest_distance_across_A": 2.48, "interface_dipole_eV": 1.98}, "standard_errors": {}, "definitions": {"electron_barrier_eV": "The substrate's conduction edge less the Fermi level.", "hole_barrier_eV": "The Fermi level less the substrate's valence edge.", "work_of_separation_J_per_m2": "The energy to part the interface into two relaxed slabs, with the film still strained.", "shortest_distance_across_A": "The shortest distance between an atom of the substrate and one of the film.", "interface_dipole_eV": "How far joining raises the film's levels against the substrate's, from where a common vacuum level puts them."}, "search": ["the learned potential PET-MAD, with D3's dispersion, relaxed 32 placings, and has a work of separation of 1.15 J/m² for this one", "CsAu ends, before relaxing and in one cell of its face, in CsAu, CsAu at 3.0 Å", "TaB₂ ends, before relaxing and in one cell of its face, in B, Ta at 0.3 Å, B at 0.7 Å, B at 2.1 Å"], "other_endings": [], "bonding": "shortest distance across 2.48 Å (B–Au, the film's atom first); contacts within 1.17 times their covalent radii and 0.7 Å of both atoms' shortest: B–Au 4.0 per nm² at 2.48 Å, Ta–Au 4.0 per nm² at 2.76 Å, B–Cs 8.0 per nm² at 3.19–3.41 Å, Ta–Cs 4.0 per nm² at 3.84 Å", "structure": {"cell_A": [[0.0, 5.953, 0.0], [-8.42, 0.0, 0.0], [0.0, 0.0, 48.0]], "symbols": "Cs Au Cs Au Cs Au Cs Au Cs Au Cs Au Cs Au Cs Au Cs Au Cs Au Cs Au Cs Au Cs Au Cs Au Cs Au Cs Au B Ta B B Ta B B Ta B B Ta B B Ta B B Ta B B Ta B B Ta B B Ta B B Ta B B Ta B B Ta B B Ta B B Ta B B Ta B B Ta B B Ta B B Ta B B Ta B B Ta B B Ta B B Ta B B Ta B B Ta B", "substrate_atoms": 32, "positions_from_the_learned_potential_A": [[-4.21, 2.98, 6.69], [-2.11, 0.0, 6.87], [-4.21, 0.0, 9.74], [-2.11, 2.98, 9.64], [-4.21, 2.98, 12.66], [-2.1, 0.0, 12.66], [-4.21, 0.0, 15.64], [-2.1, 2.98, 15.64], [-4.21, 2.98, 18.61], [-2.1, 0.0, 18.61], [-4.21, 0.0, 21.59], [-2.1, 2.98, 21.59], [-4.19, 3.0, 24.68], [-2.09, 0.0, 24.45], [-4.18, 0.1, 27.3], [-2.1, 3.24, 28.11], [-8.42, 2.98, 6.69], [-6.32, 0.0, 6.87], [-0.0, 0.0, 9.74], [-6.32, 2.98, 9.64], [0.0, 2.98, 12.66], [-6.31, 0.0, 12.66], [0.0, 0.0, 15.64], [-6.31, 2.98, 15.64], [0.0, 2.98, 18.61], [-6.31, 0.0, 18.61], [0.0, 0.0, 21.59], [-6.31, 2.98, 21.59], [-8.41, 2.95, 24.67], [-6.3, 5.95, 24.45], [-8.38, 5.84, 27.3], [-6.31, 2.69, 28.12], [-0.22, 0.73, 41.31], [-6.89, 5.2, 40.88], [-0.86, 5.2, 40.93], [-1.95, 5.2, 39.23], [-0.15, 0.73, 38.9], [-2.53, 0.73, 38.55], [-7.88, 5.2, 37.16], [-1.84, 5.2, 36.81], [-0.0, 0.73, 36.46], [-1.11, 0.73, 35.06], [-7.69, 5.2, 34.71], [-1.65, 5.2, 34.36], [-6.99, 0.73, 32.96], [-0.95, 0.73, 32.62], [-7.57, 5.2, 32.28], [-0.25, 5.2, 30.62], [-6.85, 0.74, 30.63], [-0.87, 0.73, 30.21], [-4.43, 2.22, 41.31], [-2.68, 0.73, 40.88], [-5.07, 0.73, 40.93], [-6.16, 0.73, 39.23], [-4.36, 2.22, 38.9], [-6.74, 2.22, 38.55], [-3.67, 0.73, 37.16], [-6.05, 0.73, 36.81], [-4.21, 2.22, 36.46], [-5.32, 2.22, 35.06], [-3.48, 0.73, 34.71], [-5.86, 0.73, 34.36], [-2.78, 2.22, 32.96], [-5.16, 2.22, 32.61], [-3.36, 0.73, 32.28], [-4.46, 0.73, 30.62], [-2.64, 2.21, 30.61], [-5.06, 2.23, 30.17], [-0.22, 3.71, 41.31], [-6.89, 2.22, 40.88], [-0.86, 2.22, 40.93], [-1.95, 2.22, 39.23], [-0.15, 3.71, 38.9], [-2.53, 3.71, 38.55], [-7.88, 2.22, 37.16], [-1.84, 2.22, 36.81], [-0.0, 3.71, 36.46], [-1.11, 3.71, 35.06], [-7.7, 2.22, 34.71], [-1.65, 2.22, 34.35], [-6.99, 3.71, 32.97], [-0.95, 3.71, 32.61], [-7.57, 2.22, 32.28], [-0.24, 2.22, 30.68], [-6.85, 3.72, 30.61], [-0.85, 3.7, 30.17], [-4.43, 5.2, 41.31], [-2.68, 3.71, 40.88], [-5.07, 3.71, 40.93], [-6.16, 3.71, 39.23], [-4.36, 5.2, 38.9], [-6.74, 5.2, 38.55], [-3.67, 3.71, 37.16], [-6.05, 3.71, 36.81], [-4.21, 5.2, 36.46], [-5.32, 5.2, 35.06], [-3.48, 3.71, 34.71], [-5.86, 3.71, 34.36], [-2.78, 5.2, 32.96], [-5.16, 5.2, 32.62], [-3.36, 3.7, 32.27], [-4.45, 3.71, 30.68], [-2.64, 5.19, 30.63], [-5.08, 5.19, 30.21]], "relaxed_positions_A": [[-4.21, 2.98, 6.69], [-2.11, 0.0, 6.87], [-4.21, 0.0, 9.74], [-2.11, 2.98, 9.64], [-4.21, 2.98, 12.66], [-2.1, 0.0, 12.66], [-4.21, 0.0, 15.64], [-2.1, 2.98, 15.64], [-4.21, 2.98, 18.61], [-2.1, 0.0, 18.61], [-4.21, 0.0, 21.59], [-2.1, 2.98, 21.59], [-4.21, 2.99, 24.59], [-2.11, -0.02, 24.42], [-4.23, 0.05, 27.27], [-2.11, 3.26, 28.11], [-8.42, 2.98, 6.69], [-6.32, 0.0, 6.87], [-0.0, 0.0, 9.74], [-6.32, 2.98, 9.64], [0.0, 2.98, 12.66], [-6.31, 0.0, 12.66], [0.0, 0.0, 15.64], [-6.31, 2.98, 15.64], [0.0, 2.98, 18.61], [-6.31, 0.0, 18.61], [0.0, 0.0, 21.59], [-6.31, 2.98, 21.59], [-8.42, 2.96, 24.59], [-6.32, 5.96, 24.42], [-8.44, 5.88, 27.27], [-6.32, 2.68, 28.11], [-0.2, 0.73, 41.36], [-6.86, 5.2, 40.93], [-0.84, 5.2, 40.97], [-1.93, 5.2, 39.27], [-0.13, 0.73, 38.94], [-2.51, 0.73, 38.59], [-7.85, 5.2, 37.2], [-1.81, 5.2, 36.85], [0.02, 0.73, 36.5], [-1.09, 0.73, 35.1], [-7.68, 5.2, 34.76], [-1.64, 5.2, 34.38], [-6.99, 0.73, 32.98], [-0.95, 0.74, 32.66], [-7.57, 5.2, 32.3], [-0.23, 5.2, 30.61], [-6.84, 0.74, 30.67], [-0.86, 0.73, 30.25], [-4.41, 2.22, 41.36], [-2.65, 0.73, 40.93], [-5.05, 0.73, 40.97], [-6.14, 0.73, 39.27], [-4.34, 2.22, 38.94], [-6.72, 2.22, 38.59], [-3.64, 0.73, 37.2], [-6.02, 0.73, 36.85], [-4.19, 2.22, 36.5], [-5.3, 2.22, 35.1], [-3.47, 0.73, 34.76], [-5.85, 0.73, 34.38], [-2.78, 2.22, 32.99], [-5.16, 2.22, 32.66], [-3.36, 0.73, 32.3], [-4.44, 0.73, 30.61], [-2.65, 2.22, 30.61], [-5.05, 2.22, 30.19], [-0.2, 3.71, 41.36], [-6.86, 2.22, 40.93], [-0.84, 2.22, 40.97], [-1.93, 2.22, 39.27], [-0.13, 3.71, 38.94], [-2.51, 3.71, 38.59], [-7.85, 2.22, 37.2], [-1.81, 2.22, 36.85], [0.02, 3.71, 36.5], [-1.09, 3.71, 35.1], [-7.67, 2.22, 34.76], [-1.63, 2.22, 34.38], [-6.99, 3.71, 32.99], [-0.95, 3.71, 32.66], [-7.57, 2.23, 32.3], [-0.23, 2.22, 30.68], [-6.86, 3.71, 30.61], [-0.84, 3.71, 30.19], [-4.41, 5.2, 41.36], [-2.65, 3.71, 40.93], [-5.05, 3.71, 40.97], [-6.14, 3.71, 39.27], [-4.34, 5.2, 38.94], [-6.72, 5.2, 38.59], [-3.64, 3.71, 37.2], [-6.02, 3.71, 36.85], [-4.19, 5.2, 36.5], [-5.3, 5.2, 35.1], [-3.46, 3.71, 34.76], [-5.84, 3.71, 34.38], [-2.78, 5.2, 32.98], [-5.16, 5.19, 32.66], [-3.36, 3.7, 32.3], [-4.44, 3.71, 30.68], [-2.63, 5.19, 30.67], [-5.07, 5.2, 30.25]], "largest_force_eV_per_A": 0.029}, "run_times": ["structure search with the learned potential PET-MAD and D3 (104 atoms): 215 s on 16 vCPUs (AMD EPYC).", "r²SCAN+rVV10 potentials and edges of a bulk crystal in our DFT code (2 atoms): 4 s on 16 vCPUs (AMD EPYC).", "HSE06 band edges of a bulk crystal in our DFT code (2 atoms): 5 s on 16 vCPUs (AMD EPYC).", "r²SCAN+rVV10 relaxation of a slab in our DFT code, 3 runs (32 to 104 atoms): 21 to 264 s each on 16 vCPUs (AMD EPYC, Intel Xeon).", "r²SCAN+rVV10 single point of a slab in our DFT code, 3 runs (32 to 104 atoms): 70 to 351 s each on 16 vCPUs (Intel Xeon)."]}